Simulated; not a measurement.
{"material": "Fm-3m Ag(111) on P3₁21 Te(10-10)", "family": "metals on semiconductors and insulators", "design": {"substrate": "Te", "film": "Ag", "fit": 1}, "method": "One abrupt interface between two stoichiometric slabs in vacuum, at 0 K, with the film strained to the substrate. Indices are on the axes of each space group's standard setting. Each crystal was relaxed beforehand in r²SCAN+rVV10 in VASP. The learned potential PET-MAD ranked its faces and endings, and with D3 chose the arrangement, and but for magnetic metals and some other magnets set the film's thinning and inner displacements and each slab's far face, which DFT holds as they are. r²SCAN+rVV10 in our DFT code (PAW, 480 eV, dipole correction) relaxed up to 6 Å on each side of the interface, and the same atoms of each slab alone, for up to three pairs of endings. The values are those of the pair with the highest work of separation less the cost of its two cuts, which is the potential's less what the bare slabs gain in DFT. Band edges are those of the unstrained bulk crystals in HSE06, plus any spin–orbit shift from r²SCAN in VASP, lined up by the atoms' potentials in each slab's middle, and followed to the interface along any field there.", "check_against_measurements": {"summary": "The barriers were compared with published measurements on 249 pairs, whatever face was measured and with a pair's two barriers related by its measured gap, and were 0.45 eV off for electrons and 0.53 for holes (root mean square), with the largest misses on wide gaps. Their differences between two substrates under one metal beat predicting none, though for electrons only narrowly without the gaps of over 5 eV, but those between two metals on one substrate didn't: they were 0.44 eV off against 0.38, though 70% of those measured at 0.2 eV or more had the right sign. The works were compared with those of 62 pairs, mostly from liquid drops on ceramics or glass and then raised by 28% (the median by which the solid metals' calculated surface energies exceed their liquids' measured surface tensions), and were 0.76 J/m² too high on average, most of all on nitrides, SiC and diamond, and their differences were worse than predicting none (1.04 against 0.54 J/m²). The dipole is unchecked. Where two metals' barriers were calculated to differ by 0.65 eV or more, the measured difference was typically a third of that, so a ranking of metals is the calculation's, and may not hold in real contacts. The 25 electron barriers that were calculated at 0.6 eV or less, with 1.5 eV or more for holes, were 0.5 eV too low on average. About a fifth of the library was added after this comparison: most of its magnets, ordered alloys and semimetals, every crystal of over 24 atoms, and those with Pr, Nd or a noble gas. Eleven electron barriers with those metals, seven of them Cr's, were then 0.77 eV off, or 0.43 without Cr on BN, which was 2.2 eV too low. Three more were stopped unfinished.", "properties": {"electron barrier": {"bar": "missed, with an error in a change of substrate of 0.63 eV, against a bar of 0.40 and 1.31 for predicting no change", "least_change_taken_as_resolved": "0.65 eV"}, "hole barrier": {"bar": "missed, with an error in a change of substrate of 0.80 eV, against a bar of 0.40 and 1.71 for predicting no change", "least_change_taken_as_resolved": "0.8 eV"}}, "failed": {"a barrier's change between two metals on one substrate": "an error of 0.44 eV, against a bar of 0.40 and 0.38 for predicting no change", "work of separation": "an error in a change of 1.04 J/m², against a bar of 0.45 and 0.54 for predicting no change"}}, "warnings": ["Nothing tests how far the two crystals would react in time, or whether this interface could be grown. Other faces, endings or oxygen contents can give very different values."], "caution": "Some of these results are doubtful; see the notes after them.", "substrate": {"formula": "Te", "space_group": "P3_121", "lattice_lengths_A": [4.467, 4.467, 5.95], "face": "(10-10)", "cells_in_the_ending": 1, "outer_planes_before_relaxing": "Te, Te at 1.0 Å, Te at 2.1 Å", "hse06_gap_eV": 0.41, "r2scan_rvv10_gap_without_spin_orbit_coupling_eV": 0.34, "spin_orbit_coupling_included": true, "bare_ionisation_energy_eV": 4.7, "bare_electron_affinity_eV": 4.29}, "film": {"formula": "Ag", "space_group": "Fm-3m", "lattice_lengths_A": [4.083, 4.083, 4.083], "face": "(111)", "cells_in_the_ending": 1, "outer_planes_before_relaxing": "Ag, Ag at 2.4 Å", "note": "The lattice lengths are the unstrained crystal's, and the bare levels the strained film's.", "bare_work_function_eV": 4.51}, "fit": "11 cells of Ag(111) on 3 of Te(10-10), with [21-3] along [1-21-3], in 79.7 Å² and 109 atoms; the film is strained by +3.1% and −2.6% in the plane and +0.0% along its normal", "values": {"electron_barrier_eV": 0.13, "hole_barrier_eV": 0.28, "work_of_separation_J_per_m2": 0.85, "shortest_distance_across_A": 2.65, "interface_dipole_eV": 0.09}, "standard_errors": {"electron_barrier_eV": 0.2, "hole_barrier_eV": 0.2, "interface_dipole_eV": 0.2}, "definitions": {"electron_barrier_eV": "The substrate's conduction edge less the Fermi level.", "hole_barrier_eV": "The Fermi level less the substrate's valence edge.", "work_of_separation_J_per_m2": "The energy to part the interface into two relaxed slabs, with the film still strained.", "shortest_distance_across_A": "The shortest distance between an atom of the substrate and one of the film.", "interface_dipole_eV": "How far joining raises the film's levels against the substrate's, from where a common vacuum level puts them.", "standard_errors": "Rough allowances for tied endings, a field in a slab, charge in r²SCAN's bands or a semimetal's gap on the k-mesh. They aren't statistical, and leave out the method's own error."}, "search": ["the learned potential PET-MAD, with D3's dispersion, relaxed 32 placings, and has a work of separation of 0.97 J/m² for this one", "Te ends, before relaxing and in one cell of its face, in Te, Te at 1.0 Å, Te at 2.1 Å"], "other_endings": [], "bonding": "shortest distance across 2.65 Å (Ag–Te, the film's atom first); contacts within 1.17 times their covalent radii and 0.7 Å of both atoms' shortest: Ag–Te 15.1 per nm² at 2.65–3.31 Å", "structure": {"cell_A": [[4.467, 5.95, 0.0], [-8.933, 5.95, 0.0], [0.0, 0.0, 46.08]], "symbols": "Te Te Te Te Te Te Te Te Te Te Te Te Te Te Te Te Te Te Te Te Te Te Te Te Te Te Te Te Te Te Te Te Te Te Te Te Te Te Te Te Te Te Te Te Te Te Te Te Te Te Te Te Te Te Ag Ag Ag Ag Ag Ag Ag Ag Ag Ag Ag Ag Ag Ag Ag Ag Ag Ag Ag Ag Ag Ag Ag Ag Ag Ag Ag Ag Ag Ag Ag Ag Ag Ag Ag Ag Ag Ag Ag Ag Ag Ag Ag Ag Ag Ag Ag Ag Ag Ag Ag Ag Ag Ag Ag", "substrate_atoms": 54, "positions_from_the_learned_potential_A": [[-1.72, 5.84, 6.56], [-3.4, 7.85, 7.47], [-1.65, 9.83, 8.58], [-3.89, 5.94, 10.48], [-1.18, 7.93, 11.49], [-3.87, 9.92, 12.52], [-1.64, 5.95, 14.34], [-3.42, 7.93, 15.36], [-1.64, 9.92, 16.39], [-3.87, 5.95, 18.2], [-1.18, 7.93, 19.23], [-3.87, 9.92, 20.26], [-1.64, 5.95, 22.07], [-3.42, 7.93, 23.1], [-1.64, 9.96, 24.16], [-3.91, 6.06, 25.78], [-1.38, 7.73, 26.91], [-3.74, 9.8, 27.72], [-6.18, 5.84, 6.56], [1.07, 1.9, 7.47], [2.82, 3.88, 8.58], [-8.36, 5.94, 10.48], [-5.65, 7.93, 11.49], [0.59, 3.97, 12.52], [-6.11, 5.95, 14.34], [1.05, 1.98, 15.36], [2.83, 3.97, 16.39], [-8.34, 5.95, 18.2], [-5.65, 7.93, 19.23], [0.59, 3.97, 20.26], [-6.11, 5.95, 22.07], [1.05, 1.98, 23.1], [2.83, 3.96, 24.13], [-8.44, 6.08, 25.88], [-5.74, 7.78, 27.1], [0.64, 4.06, 27.91], [2.75, 5.84, 6.56], [1.07, 7.85, 7.47], [-1.65, 3.88, 8.58], [0.57, 5.94, 10.48], [-1.18, 1.98, 11.49], [-3.87, 3.97, 12.52], [2.83, 5.95, 14.34], [1.05, 7.93, 15.36], [-1.64, 3.97, 16.39], [0.59, 5.95, 18.2], [-1.18, 1.98, 19.23], [-3.87, 3.97, 20.26], [2.83, 5.95, 22.07], [1.05, 7.93, 23.1], [-1.63, 4.0, 24.18], [0.59, 6.08, 25.78], [-1.38, 1.71, 27.24], [-4.01, 4.0, 27.92], [0.74, 4.31, 39.52], [2.31, 3.76, 37.16], [1.03, 2.65, 34.83], [0.54, 4.24, 32.52], [2.17, 3.71, 30.22], [-1.29, 6.48, 39.52], [0.28, 5.92, 37.16], [-1.0, 4.81, 34.83], [-1.46, 6.42, 32.44], [0.06, 5.85, 30.09], [-3.32, 8.64, 39.52], [-1.75, 8.08, 37.16], [-3.03, 6.98, 34.83], [-3.49, 8.56, 32.47], [-1.93, 8.0, 30.04], [-0.07, 1.61, 39.52], [-7.44, 7.0, 37.16], [-8.72, 5.9, 34.83], [-0.26, 1.53, 32.46], [-7.62, 6.98, 30.11], [-2.1, 3.77, 39.52], [-0.53, 3.21, 37.16], [-1.82, 2.11, 34.83], [-2.3, 3.72, 32.53], [-0.78, 3.14, 30.21], [-4.13, 5.94, 39.52], [-2.56, 5.38, 37.16], [-3.85, 4.27, 34.83], [-4.32, 5.88, 32.47], [-2.77, 5.34, 30.14], [-6.16, 8.1, 39.52], [-4.59, 7.54, 37.16], [-5.88, 6.44, 34.83], [-6.32, 8.04, 32.48], [-4.78, 7.5, 30.04], [3.59, 4.85, 39.52], [-3.78, 10.25, 37.16], [-5.06, 9.14, 34.83], [3.37, 4.81, 32.52], [-4.0, 10.26, 30.32], [1.56, 7.02, 39.52], [3.12, 6.46, 37.16], [1.84, 5.36, 34.83], [1.38, 6.92, 32.48], [2.92, 6.41, 29.97], [-0.47, 9.18, 39.52], [-3.38, 2.67, 37.16], [-0.19, 7.52, 34.83], [-0.7, 9.13, 32.49], [-3.56, 2.54, 30.27], [-6.97, 5.39, 39.52], [-5.41, 4.84, 37.16], [-2.22, 9.68, 34.83], [-7.14, 5.35, 32.51], [-5.67, 4.82, 30.09]], "relaxed_positions_A": [[-1.72, 5.84, 6.56], [-3.4, 7.85, 7.47], [-1.65, 9.83, 8.58], [-3.89, 5.94, 10.48], [-1.18, 7.93, 11.49], [-3.87, 9.92, 12.52], [-1.64, 5.95, 14.34], [-3.42, 7.93, 15.36], [-1.64, 9.92, 16.39], [-3.87, 5.95, 18.2], [-1.18, 7.93, 19.23], [-3.87, 9.92, 20.26], [-1.64, 5.95, 22.07], [-3.42, 7.93, 23.1], [-1.63, 9.97, 24.14], [-3.98, 5.98, 25.8], [-1.51, 7.66, 26.86], [-3.88, 9.67, 27.74], [-6.18, 5.84, 6.56], [1.07, 1.9, 7.47], [2.82, 3.88, 8.58], [-8.36, 5.94, 10.48], [-5.65, 7.93, 11.49], [0.59, 3.97, 12.52], [-6.11, 5.95, 14.34], [1.05, 1.98, 15.36], [2.83, 3.97, 16.39], [-8.34, 5.95, 18.2], [-5.65, 7.93, 19.23], [0.59, 3.97, 20.26], [-6.11, 5.95, 22.07], [1.05, 1.98, 23.1], [2.85, 3.98, 24.11], [-8.46, 6.01, 25.93], [-5.92, 7.63, 27.09], [0.61, 4.03, 27.89], [2.75, 5.84, 6.56], [1.07, 7.85, 7.47], [-1.65, 3.88, 8.58], [0.57, 5.94, 10.48], [-1.18, 1.98, 11.49], [-3.87, 3.97, 12.52], [2.83, 5.95, 14.34], [1.05, 7.93, 15.36], [-1.64, 3.97, 16.39], [0.59, 5.95, 18.2], [-1.18, 1.98, 19.23], [-3.87, 3.97, 20.26], [2.83, 5.95, 22.07], [1.05, 7.93, 23.1], [-1.6, 4.02, 24.15], [0.55, 6.03, 25.78], [-1.44, 1.6, 27.33], [-4.13, 3.88, 27.92], [0.77, 4.34, 39.5], [2.33, 3.79, 37.14], [1.05, 2.68, 34.81], [0.55, 4.24, 32.49], [2.17, 3.71, 30.19], [-1.26, 6.51, 39.5], [0.3, 5.95, 37.14], [-0.98, 4.84, 34.81], [-1.46, 6.42, 32.42], [0.07, 5.82, 30.09], [-3.29, 8.67, 39.5], [-1.73, 8.11, 37.14], [-3.01, 7.01, 34.81], [-3.48, 8.56, 32.45], [-1.93, 7.97, 30.02], [-0.04, 1.64, 39.5], [-7.41, 7.03, 37.14], [-8.69, 5.93, 34.81], [-0.23, 1.54, 32.45], [-7.6, 6.98, 30.09], [-2.07, 3.8, 39.5], [-0.51, 3.24, 37.14], [-1.79, 2.14, 34.81], [-2.29, 3.72, 32.5], [-0.79, 3.12, 30.2], [-4.1, 5.97, 39.5], [-2.54, 5.41, 37.14], [-3.82, 4.3, 34.81], [-4.31, 5.89, 32.45], [-2.77, 5.3, 30.11], [-6.13, 8.13, 39.5], [-4.57, 7.57, 37.14], [-5.85, 6.47, 34.81], [-6.3, 8.05, 32.46], [-4.77, 7.48, 30.03], [3.61, 4.88, 39.5], [-3.76, 10.28, 37.14], [-5.04, 9.17, 34.81], [3.38, 4.83, 32.5], [-3.98, 10.26, 30.32], [1.58, 7.05, 39.5], [3.15, 6.49, 37.14], [1.86, 5.39, 34.81], [1.4, 6.93, 32.47], [2.94, 6.4, 30.0], [-0.45, 9.21, 39.5], [-3.35, 2.7, 37.14], [-0.17, 7.55, 34.81], [-0.68, 9.14, 32.48], [-3.57, 2.5, 30.25], [-6.95, 5.42, 39.5], [-5.38, 4.87, 37.14], [-2.2, 9.71, 34.81], [-7.12, 5.36, 32.49], [-5.66, 4.8, 30.12]], "largest_force_eV_per_A": 0.048}, "notes_on_the_results": {"known_limit": "Against measurements of liquid metals on crystals with a gap, this method's works of separation did worse than predicting no change. They are those of ideal, clean faces, and can be many times the measured ones, above all on diamond, SiC and nitrides. ", "warnings": ["The Fermi level has reached r²SCAN's own conduction band, whose carriers hold it back, so the barriers are less sure. The edges are read just behind the relaxed atoms."]}, "run_times": ["structure search with the learned potential PET-MAD and D3 (109 atoms): 180 s on 16 vCPUs (AMD EPYC).", "r²SCAN+rVV10 potentials and edges of a bulk crystal in our DFT code (3 atoms): 4 s on 16 vCPUs (AMD EPYC).", "HSE06 band edges of a bulk crystal in our DFT code (3 atoms): 7 s on 16 vCPUs (AMD EPYC).", "r²SCAN+rVV10 relaxation of a slab in our DFT code, 3 runs (54 to 109 atoms): 35 to 290 s each on 16 vCPUs (AMD EPYC).", "r²SCAN+rVV10 single point of a slab in our DFT code, 3 runs (54 to 109 atoms): 84 to 220 s each on 16 vCPUs (AMD EPYC)."]}